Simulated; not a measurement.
{"material": "I-42d SiO₂(101) on P-31m CaSb₂O₆(11-20)", "family": "junctions of semiconductors and insulators", "design": {"substrate": "CaSb2O6", "film": "SiO2 I-42d", "fit": 1}, "method": "One abrupt interface between two stoichiometric slabs in vacuum, at 0 K, with the film strained to the substrate. Indices are on the axes of each space group's standard setting. Each crystal was relaxed beforehand in r²SCAN+rVV10 in VASP. The learned potential PET-MAD ranked its faces and endings, and with D3 chose the arrangement, and but for magnetic metals and some other magnets set the film's thinning and inner displacements and each slab's far face, which DFT holds as they are. r²SCAN+rVV10 in our DFT code (PAW, 480 eV, dipole correction) relaxed up to 6 Å on each side of the interface, and the same atoms of each slab alone, for up to three pairs of endings. The values are those of the pair with the highest work of separation less the cost of its two cuts, which is the potential's less what the bare slabs gain in DFT. That pair's bare film is then compared, by its shape, with a table, made once beforehand, of the substrates that this library's calculations relaxed for the same cut of its face. Here the most like of them lies clearly above the lowest in a cell that tiles this one, of those with no more paired anions. So the film is also started from that lowest slab, strained to fit, and relaxed and run in the same way as the search's. It ends 0.70 J/m² lower, so the work of separation, the film's bare levels and the dipole are that film's. The field that carries the film's band edges to the interface in the joined cell is still fitted with the search's own film. Band edges are those of the unstrained bulk crystals in HSE06, plus any spin–orbit shift, lined up by the atoms' potentials in each slab's middle, and followed to the interface along any field there. The spin–orbit shifts of CaSb₂O₆ are from r²SCAN in VASP.", "check_against_measurements": {"summary": "The valence offsets were compared with published measurements on 103 pairs, whatever face was measured, and the conduction offsets on 40, many of them derived from measured gaps. They were 0.91 and 0.93 eV off (root mean square). Half of the valence offsets were within 0.38 eV, but 19 missed by over 1 eV, and the worst by 3.9 eV. Sorted afterwards, those with a face that is said to be made neutral by a partly filled plane, or with a warning of a field, did no better than predicting no change, and those with a gap of over 6 eV were about 1.2 eV off. The work and the dipole are unchecked. About a fifth of the library was added after this comparison: most of its magnets, ordered alloys and semimetals, every crystal of over 24 atoms, and those with Pr, Nd or a noble gas.", "properties": {"valence offset": {"bar": "missed, with a mean error in a change of 0.92 eV, against a bar of 0.35 and 1.76 for predicting no change", "least_change_taken_as_resolved": "0.95 eV"}, "conduction offset": {"bar": "missed, with a mean error in a change of 0.70 eV, against a bar of 0.35 and 1.42 for predicting no change", "least_change_taken_as_resolved": "0.95 eV"}}}, "known_limit": "Our DFT code often warns that a k-mesh, which is shifted off Γ, lacks the crystal's symmetry. For 107 bulk crystals with that warning, the HSE06 gaps were within 0.1 eV of VASP's. Its effect on the slabs is untested.", "warnings": ["Nothing tests how far the two crystals would react in time, or whether this interface could be grown. Other faces, endings or oxygen contents can give very different values."], "caution": "Some of these results are doubtful; see the notes after them.", "substrate": {"formula": "CaSb2O6", "space_group": "P-31m", "lattice_lengths_A": [5.253, 5.253, 4.989], "face": "(11-20)", "cells_in_the_ending": 1, "outer_planes_before_relaxing": "O₃, CaSb₂ at 1.0 Å, O₃ at 1.8 Å, O₃ at 2.7 Å", "on_the_relaxed_bare_face": "each element's outermost atom lies at a depth of 0.0 Å for O, 0.9 Å for Ca and 1.0 Å for Sb", "hse06_gap_eV": 4.8, "r2scan_rvv10_gap_without_spin_orbit_coupling_eV": 3.64, "spin_orbit_coupling_included": true, "bare_ionisation_energy_eV": 9.17, "bare_electron_affinity_eV": 4.37}, "film": {"formula": "SiO2", "space_group": "I-42d", "lattice_lengths_A": [4.886, 4.886, 7.298], "face": "(101)", "cells_in_the_ending": 2, "outer_planes_before_relaxing": "O, O at 0.4 Å, Si₂O at 0.9 Å, O₂ at 2.5 Å", "on_the_relaxed_bare_face": "each element's outermost atom lies at a depth of 0.0 Å for O and 1.2 Å for Si", "note": "The lattice lengths are the unstrained crystal's, and the bare levels the strained film's.", "hse06_gap_eV": 7.83, "r2scan_rvv10_gap_without_spin_orbit_coupling_eV": 6.53, "spin_orbit_coupling_included": false, "bare_ionisation_energy_eV": 9.69, "bare_electron_affinity_eV": 1.86}, "fit": "2 cells of SiO₂(101) on 1 of CaSb₂O₆(11-20), with [010] along [0001], in 45.4 Å² and 123 atoms; the film is strained by +3.6% and +2.1% in the plane and −0.9% along its normal", "values": {"valence_offset_eV": -0.62, "conduction_offset_eV": 2.41, "work_of_separation_J_per_m2": 2.04, "shortest_distance_across_A": 1.64, "interface_dipole_eV": -0.09, "alignment": "straddling (type I), with the lower conduction edge in CaSb₂O₆ and the higher valence edge in CaSb₂O₆"}, "standard_errors": {}, "definitions": {"valence_offset_eV": "The film's valence edge less the substrate's.", "conduction_offset_eV": "The film's conduction edge less the substrate's.", "work_of_separation_J_per_m2": "The energy to part the interface into two relaxed slabs, with the film still strained.", "shortest_distance_across_A": "The shortest distance between an atom of the substrate and one of the film.", "interface_dipole_eV": "How far joining raises the film's levels against the substrate's, from where a common vacuum level puts them."}, "search": ["the learned potential PET-MAD, with D3's dispersion, relaxed 32 placings of 2 pairs of endings, and has a work of separation of 2.62 J/m² for this one, against its own bare slabs", "CaSb₂O₆ ends, before relaxing and in one cell of its face, in O₃, CaSb₂ at 1.0 Å, O₃ at 1.8 Å, O₃ at 2.7 Å", "SiO₂(101) is made neutral by a partly filled outer plane, and ends, before relaxing and in 2 cells of its face, in O, O at 0.4 Å, Si₂O at 0.9 Å, O₂ at 2.5 Å"], "other_endings": ["with SiO₂ ending in O, Si₂O₂ at 1.6 Å, O₂ at 2.0 Å, Si₂O₂ at 2.5 Å, the search's own cells rank 0.22 J/m² behind in the same DFT, and that pair was taken no further"], "bonding": "shortest distance across 1.64 Å (Si–O, the film's atom first); contacts within 1.17 times their covalent radii and 0.7 Å of both atoms' shortest: Si–O 4.4 per nm² at 1.64–1.65 Å, O–Sb 4.4 per nm² at 1.93–2.01 Å, O–Ca 2.2 per nm² at 2.44 Å", "structure": {"cell_A": [[4.989, 0.0, 0.0], [0.0, 9.098, 0.0], [0.0, 0.0, 53.76]], "symbols": "O O O Ca Sb Sb O O O O O O Ca Sb Sb O O O O O O Ca Sb Sb O O O O O O Ca Sb Sb O O O O O O Ca Sb Sb O O O O O O Ca Sb Sb O O O O O O Ca Sb Sb O O O O O O Si Si O O Si Si O O O O O O Si Si O O Si Si O O O O O O Si Si O O Si Si O O O O O O Si Si O O Si Si O O O O O O Si Si O O Si Si O O O", "substrate_atoms": 63, "positions_from_the_learned_potential_A": [[1.41, 1.65, 7.42], [1.41, 7.45, 7.42], [1.21, 4.55, 7.65], [0.14, 9.1, 8.38], [2.19, 6.09, 8.4], [2.19, 3.01, 8.4], [3.44, 4.55, 8.86], [3.52, 7.34, 9.32], [3.52, 1.75, 9.32], [1.33, 6.2, 10.16], [1.33, 2.9, 10.17], [1.4, 9.1, 10.34], [4.9, 4.55, 11.03], [2.5, 1.52, 11.02], [2.5, 7.57, 11.02], [3.6, 9.1, 11.69], [3.59, 2.87, 12.0], [3.59, 6.22, 12.0], [1.4, 1.67, 12.69], [1.4, 7.42, 12.69], [1.4, 4.55, 12.97], [0.0, 9.1, 13.66], [2.49, 6.07, 13.66], [2.49, 3.03, 13.66], [3.59, 4.55, 14.35], [3.59, 7.42, 14.63], [3.59, 1.67, 14.63], [1.4, 6.22, 15.32], [1.4, 2.88, 15.32], [1.4, 9.1, 15.59], [0.0, 4.55, 16.29], [2.49, 1.52, 16.29], [2.49, 7.58, 16.29], [3.59, 9.1, 16.98], [3.59, 2.88, 17.25], [3.59, 6.22, 17.25], [1.4, 1.67, 17.95], [1.4, 7.42, 17.95], [1.4, 4.55, 18.22], [0.0, 9.1, 18.91], [2.49, 6.07, 18.91], [2.49, 3.03, 18.91], [3.59, 4.55, 19.61], [3.59, 7.42, 19.88], [3.58, 1.69, 19.9], [1.39, 6.23, 20.55], [1.41, 2.92, 20.61], [1.39, 0.06, 20.86], [4.99, 4.61, 21.59], [2.51, 1.57, 21.58], [2.47, 7.6, 21.51], [3.61, 0.01, 22.13], [3.66, 2.9, 22.54], [3.55, 6.31, 22.6], [1.63, 1.58, 23.37], [1.28, 7.36, 23.05], [1.42, 4.46, 23.48], [4.84, 8.89, 23.95], [2.32, 6.08, 24.19], [2.69, 3.04, 24.3], [3.5, 4.71, 24.98], [3.11, 7.81, 25.12], [4.14, 1.8, 25.11], [4.19, 5.8, 46.34], [1.22, 7.13, 45.0], [3.85, 7.31, 44.12], [4.8, 6.21, 45.01], [2.36, 7.76, 44.17], [0.1, 5.11, 43.79], [2.21, 0.13, 43.53], [2.85, 0.67, 42.1], [0.47, 5.28, 42.25], [4.12, 1.67, 42.19], [1.81, 6.33, 42.24], [0.71, 3.82, 41.6], [3.28, 8.4, 41.36], [1.65, 1.41, 41.36], [4.3, 5.98, 41.34], [0.3, 2.29, 41.23], [2.95, 6.83, 41.15], [4.78, 2.11, 39.71], [2.29, 6.66, 39.71], [2.8, 6.74, 38.18], [0.31, 2.19, 38.18], [4.08, 7.73, 38.11], [1.59, 3.18, 38.11], [0.72, 0.7, 37.7], [3.21, 5.25, 37.7], [1.59, 7.33, 37.28], [4.08, 2.78, 37.28], [0.31, 8.31, 37.21], [2.8, 3.77, 37.21], [4.78, 8.4, 35.68], [2.29, 3.85, 35.68], [2.8, 3.92, 34.16], [0.31, 8.47, 34.16], [4.08, 4.91, 34.08], [1.59, 0.36, 34.08], [0.72, 6.99, 33.67], [3.21, 2.44, 33.67], [1.59, 4.51, 33.26], [4.08, 9.06, 33.26], [0.31, 5.5, 33.18], [2.8, 0.95, 33.18], [4.78, 5.58, 31.66], [2.29, 1.03, 31.66], [2.93, 1.03, 30.19], [0.22, 5.56, 30.08], [4.32, 1.86, 30.18], [1.52, 6.51, 29.93], [0.56, 4.07, 29.52], [3.24, 8.58, 29.86], [1.85, 1.74, 29.23], [4.0, 6.17, 29.19], [0.41, 2.49, 29.16], [2.77, 7.2, 29.18], [4.83, 2.17, 27.67], [2.34, 7.66, 27.69], [1.86, 7.91, 26.2], [0.38, 1.79, 26.19], [1.6, 2.79, 25.88], [1.01, 6.65, 25.6], [0.96, 0.2, 26.09]], "relaxed_positions_A": [[1.41, 1.65, 7.42], [1.41, 7.45, 7.42], [1.21, 4.55, 7.65], [0.14, 9.1, 8.38], [2.19, 6.09, 8.4], [2.19, 3.01, 8.4], [3.44, 4.55, 8.86], [3.52, 7.34, 9.32], [3.52, 1.75, 9.32], [1.33, 6.2, 10.16], [1.33, 2.9, 10.17], [1.4, 9.1, 10.34], [4.9, 4.55, 11.03], [2.5, 1.52, 11.02], [2.5, 7.57, 11.02], [3.6, 9.1, 11.69], [3.59, 2.87, 12.0], [3.59, 6.22, 12.0], [1.4, 1.67, 12.69], [1.4, 7.42, 12.69], [1.4, 4.55, 12.97], [0.0, 9.1, 13.66], [2.49, 6.07, 13.66], [2.49, 3.03, 13.66], [3.59, 4.55, 14.35], [3.59, 7.42, 14.63], [3.59, 1.67, 14.63], [1.4, 6.22, 15.32], [1.4, 2.88, 15.32], [1.4, 9.1, 15.59], [0.0, 4.55, 16.29], [2.49, 1.52, 16.29], [2.49, 7.58, 16.29], [3.59, 9.1, 16.98], [3.59, 2.88, 17.25], [3.59, 6.22, 17.25], [1.4, 1.67, 17.95], [1.4, 7.42, 17.95], [1.4, 4.55, 18.22], [0.0, 9.1, 18.91], [2.49, 6.07, 18.91], [2.49, 3.03, 18.91], [3.59, 4.55, 19.61], [3.59, 7.42, 19.88], [3.58, 1.7, 19.9], [1.4, 6.23, 20.55], [1.42, 2.91, 20.61], [1.39, 0.06, 20.86], [4.99, 4.61, 21.58], [2.51, 1.57, 21.58], [2.47, 7.6, 21.5], [3.6, 0.01, 22.13], [3.66, 2.91, 22.54], [3.55, 6.32, 22.6], [1.63, 1.59, 23.36], [1.28, 7.36, 23.04], [1.42, 4.46, 23.48], [4.84, 8.88, 23.94], [2.32, 6.08, 24.18], [2.68, 3.05, 24.29], [3.49, 4.71, 24.98], [3.11, 7.8, 25.12], [4.13, 1.81, 25.1], [4.19, 5.8, 46.33], [1.21, 7.13, 44.99], [3.84, 7.31, 44.11], [4.79, 6.2, 45.0], [2.35, 7.76, 44.16], [0.09, 5.1, 43.78], [2.2, 0.13, 43.52], [2.84, 0.67, 42.09], [0.46, 5.28, 42.24], [4.11, 1.67, 42.18], [1.8, 6.32, 42.23], [0.7, 3.82, 41.59], [3.28, 8.4, 41.35], [1.64, 1.41, 41.35], [4.29, 5.98, 41.33], [0.29, 2.29, 41.22], [2.95, 6.83, 41.14], [4.77, 2.11, 39.7], [2.28, 6.66, 39.7], [2.79, 6.74, 38.17], [0.3, 2.19, 38.17], [4.08, 7.73, 38.1], [1.58, 3.18, 38.1], [0.71, 0.7, 37.69], [3.21, 5.25, 37.69], [1.58, 7.32, 37.27], [4.08, 2.77, 37.27], [0.3, 8.31, 37.2], [2.79, 3.76, 37.2], [4.77, 8.39, 35.67], [2.28, 3.85, 35.67], [2.79, 3.92, 34.15], [0.3, 8.47, 34.15], [4.08, 4.91, 34.07], [1.58, 0.36, 34.07], [0.71, 6.98, 33.66], [3.21, 2.43, 33.66], [1.58, 4.51, 33.25], [4.08, 9.06, 33.25], [0.3, 5.5, 33.17], [2.79, 0.95, 33.17], [4.77, 5.58, 31.64], [2.28, 1.03, 31.64], [2.93, 1.03, 30.18], [0.22, 5.56, 30.07], [4.32, 1.85, 30.18], [1.53, 6.5, 29.93], [0.55, 4.06, 29.52], [3.24, 8.58, 29.84], [1.84, 1.74, 29.22], [4.0, 6.17, 29.18], [0.41, 2.49, 29.15], [2.76, 7.2, 29.16], [4.83, 2.18, 27.66], [2.32, 7.64, 27.68], [1.85, 7.91, 26.19], [0.38, 1.79, 26.18], [1.6, 2.78, 25.87], [1.0, 6.65, 25.58], [0.95, 0.2, 26.08]], "largest_force_eV_per_A": 0.021}, "notes_on_the_results": {"warnings": ["The slab of CaSb₂O₆ carries a field, by which its levels are put 0.14 eV lower at the interface than in its middle. The values are less sure for that.", "The slab of SiO₂ carries a field, by which its levels are put 0.19 eV higher at the interface than in its middle. The values are less sure for that.", "Alone, the slab of SiO₂ has states deep in its gap, as a face that isn't fully reconstructed does. Its bare levels, the dipole and the work may therefore be far from a real surface's, and so may the line-up where the crystals hardly bond.", "The joined cell has rearranged, moving an atom of O in SiO₂ by 2.3 Å, and another search could end elsewhere.", "Alone, the slab of SiO₂ has rearranged, moving an atom of O by 3.0 Å. Its bare levels are that slab's, and the work is measured against it.", "The joined cell is the search's own, and wasn't started again from the lower bare film, so it may not be the lowest. A lower one would have a higher work, and could have another line-up and dipole.", "The comparison with measurements had each search's own bare slabs and joined cell, so it doesn't test a work that is found this way."]}, "run_times": ["structure search with the learned potential PET-MAD and D3 (123 atoms): 435 s on 16 vCPUs (AMD EPYC).", "r²SCAN+rVV10 potentials and edges of a bulk crystal in our DFT code, 2 runs (6 to 9 atoms): 4 to 6 s each on 16 vCPUs (AMD EPYC).", "HSE06 band edges of a bulk crystal in our DFT code, 2 runs (6 to 9 atoms): 8 to 10 s each on 16 vCPUs (AMD EPYC).", "r²SCAN+rVV10 relaxation of a slab in our DFT code, 5 runs (60 to 123 atoms): 82 to 288 s each on 16 vCPUs (Intel Xeon).", "r²SCAN+rVV10 single point of a slab in our DFT code, 5 runs (60 to 123 atoms): 36 to 204 s each on 16 vCPUs (Intel Xeon).", "r²SCAN+rVV10 relaxation of the film that starts from the table's slab in our DFT code (60 atoms): 90 s on 16 vCPUs (Intel Xeon).", "r²SCAN+rVV10 single point of the film that starts from the table's slab in our DFT code (60 atoms): 71 s on 16 vCPUs (Intel Xeon).", "HSE06 band edges of CaSb₂O₆, at listed points and over the zone, in our DFT code (9 atoms): 9 s on 16 vCPUs (Intel Xeon).", "HSE06 band edges of SiO₂, at listed points and over the zone, in our DFT code (6 atoms): 9 s on 16 vCPUs (AMD EPYC)."]}